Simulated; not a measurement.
{"subject": "Diffusion of Cu in place of Ru, with one Ru vacancy, along the Σ3 (112)[1-10] symmetric tilt boundary of RuAl (CsCl type)", "series": ["Vacancies, alone or with a guest, diffusing along the Σ3 (112)[1-10] symmetric tilt boundary of RuAl (CsCl type), in which the moving element changes", "Diffusion of Cu in place of Ru, with one Ru vacancy, along grain boundaries of RuAl (CsCl type), in which the boundary changes"], "method": "Plane-wave PAW r²SCAN, at a cutoff of 450 eV, with no spin–orbit coupling, zero-point energy, tunnelling or entropy. The periodic cell has 176 sites and one defect, 9.9 Å from its images. Its size is fixed, as are the atoms at its second boundary, 13.5 Å away. The perfect crystal's cell has 128 sites, and meshes that are about as dense. The perfect crystal's lowest form was also relaxed in r²SCAN in a cell of 432 sites. That changes its lowest energy by -0.15 eV in r²SCAN, and the segregation energies count from there. PBEsol and RPBE take r²SCAN's change. The perfect crystal's barriers are still the smaller cell's. A learned potential proposed the defect's forms and the hops between them, some of several atoms at once, within about 4.5 Å of the boundary. An optimiser of ours then relaxed on r²SCAN's forces the forms that might be lowest, and the forms and saddles of the lowest routes, aiming at 0.03 eV/Å, on 4 k-points and with a Gaussian smearing of 0.25 eV. Those runs had no spin. It passed by those of the host's hops that the potential, corrected by the case's DFT results, put about 0.3 eV or more under their route's top. Hops in which atoms pass from site to site in a ring round the cell, or that take an antisite about half its width from the rest of the defect, were left out. Each relaxed hop was traced from end to end, in steps that move no atom by more than about 1 Å, so a short one may have no points but its ends and its top. No frequencies were calculated. Each energy is a single point on 24 k-points, with a search for lower electronic states, extrapolated from a smearing of 0.15 eV. There the program solves a few k-points and interpolates to the rest, and the search's trials take a coarser mesh. The other methods are such single points on r²SCAN's deciding structures, on 24 k-points, scaled to their own volume of RuAl: PBEsol (360 eV, lengths × 0.9975) and RPBE (360 eV, lengths × 1.0131). Lengths, charges and moments are r²SCAN's. A route is a chain of hops that carries Cu on without end, at least partly along the named direction, and its migration barrier is its highest point over that defect's lowest form. A guest and its vacancy or extra atom travel together, within about half the cell's width, so routes on which they part are left out. Of the host's atoms only Ru was sent from site to site, so forms and routes with antisites weren't sought, though any that turned up count. They could raise or lower the barrier. Each migration barrier counts from the lowest state in its own cell, so where the boundary binds the mover it can have a higher one than the crystal and still carry more.", "known_errors": "In random cases without a gap, a second search, twice as hard and on another potential, changed the easiest direction's value by 0.03 eV on average (2% of the mean value), and by over 0.1 eV in 4 of 32, and the other direction's by 0.02 eV on average (1% of the mean value), and by over 0.1 eV in 3 of 32. In tests, mostly of metals' grain boundaries, a new search in a cell of about twice the area changed the easiest direction's value by 0.15 eV on average (8% of the mean value), and by over 0.1 eV in 7 of 12, and the other direction's by 0.13 eV on average (6% of the mean value), and by over 0.1 eV in 3 of 11. One ordered boundary or interface at 0 K isn't a real one, which is more disordered and has many routes. ", "lab_check": "Too few measurements could be compared to pass or fail our migration barriers in conducting compounds. The mean error of r²SCAN was 1.56 eV for 3 loosely measured activation energies of guests in films of TiN (205% of their size, with all of ours too high). Such measurements disagree widely, and a film may have open gaps between its grains.", "clean_boundary": {"method": "r²SCAN", "crystal": "CsCl type", "sigma": 3, "disorientation_deg": 60.0, "energy_J_m2": 0.633, "excess_volume_A": 0.14, "work_of_separation_J_m2": 4.86, "roomiest_hole_radius_A": 1.87, "roomiest_hole_radius_in_the_bulk_A": 1.67, "repeat_in_coincidence_cells": 1, "found_by": "A search of 1,492 trials on interatomic potentials, ranked by the learned PET-MAD, varied the grains' slide, the boundary's number of atoms and its repeat, at the crystal's composition. r²SCAN relaxed the lowest candidates, and this is the lowest of those that ended soundly, or the simplest that ties with it."}, "doubts": ["Some of these results are doubtful; see the notes after them."], "in_the_perfect_crystal": [{"defect": "Cu in place of Ru, with one Ru vacancy", "searched": {"PET-MAD": {"starts": 20, "forms": 6, "paths": 9}, "r²SCAN": {"forms": 6, "paths": 5}}, "forms": [{"form": "A", "Cu": {"neighbours_A": {"Al": [2.61, 2.61, 2.61, 2.61, 2.68, 2.68, 2.68, 2.68], "Ru": [2.89, 2.9, 2.9, 2.9, 2.9]}, "next_atom_beyond_those_A": 4.17, "Voronoi_volume_A3": 14.0, "from_the_nearest_Ru_site_A": 0.07, "Bader_charge_e": -0.76}, "emptiest_Ru_site_before_it_was_emptied": {"neighbours_A": {"Al": [2.58, 2.58, 2.58, 2.58, 2.58, 2.58, 2.58, 2.58], "Ru": [2.98, 2.98, 2.98, 2.98, 2.98, 2.98]}, "next_atom_beyond_those_A": 4.22, "Voronoi_volume_A3": 13.3}, "nearest_atom_to_that_site_now_A": 2.6, "Cu_to_that_A": 3.05, "over_the_lowest_form_eV": {"r²SCAN": 0.0}}, {"form": "B", "Cu": {"neighbours_A": {"Al": [2.64, 2.64, 2.64, 2.64, 2.64, 2.64, 2.64, 2.64], "Ru": [2.93, 2.93, 2.93, 2.93, 2.93, 2.93]}, "next_atom_beyond_those_A": 4.22, "Voronoi_volume_A3": 13.7, "from_the_nearest_Ru_site_A": 0.0, "Bader_charge_e": -0.67}, "emptiest_Ru_site_before_it_was_emptied": {"neighbours_A": {"Al": [2.58, 2.58, 2.58, 2.58, 2.58, 2.58, 2.58, 2.58], "Ru": [2.98, 2.98, 2.98, 2.98, 2.98, 2.98]}, "next_atom_beyond_those_A": 4.22, "Voronoi_volume_A3": 13.3}, "nearest_atom_to_that_site_now_A": 2.58, "Cu_to_that_A": 5.97, "over_the_lowest_form_eV": {"r²SCAN": 0.04}}, {"form": "C", "Cu": {"neighbours_A": {"Al": [2.64, 2.64, 2.64, 2.64, 2.64, 2.64, 2.64, 2.64], "Ru": [2.92, 2.93, 2.93, 2.93, 2.93, 2.93]}, "next_atom_beyond_those_A": 4.22, "Voronoi_volume_A3": 13.7, "from_the_nearest_Ru_site_A": 0.0, "Bader_charge_e": -0.71}, "emptiest_Ru_site_before_it_was_emptied": {"neighbours_A": {"Al": [2.58, 2.58, 2.58, 2.58, 2.58, 2.58, 2.58, 2.58], "Ru": [2.98, 2.98, 2.98, 2.98, 2.98, 2.98]}, "next_atom_beyond_those_A": 4.22, "Voronoi_volume_A3": 13.3}, "nearest_atom_to_that_site_now_A": 2.61, "Cu_to_that_A": 7.31, "over_the_lowest_form_eV": {"r²SCAN": 0.07}}, {"form": "D", "Cu": {"neighbours_A": {"Al": [2.63, 2.63, 2.64, 2.64, 2.64, 2.64, 2.64, 2.64], "Ru": [2.91, 2.91, 2.93, 2.94, 2.94, 2.94]}, "next_atom_beyond_those_A": 4.21, "Voronoi_volume_A3": 13.7, "from_the_nearest_Ru_site_A": 0.01, "Bader_charge_e": -0.7}, "emptiest_Ru_site_before_it_was_emptied": {"neighbours_A": {"Al": [2.58, 2.58, 2.58, 2.58, 2.58, 2.58, 2.58, 2.58], "Ru": [2.98, 2.98, 2.98, 2.98, 2.98, 2.98]}, "next_atom_beyond_those_A": 4.22, "Voronoi_volume_A3": 13.3}, "nearest_atom_to_that_site_now_A": 2.58, "Cu_to_that_A": 4.21, "over_the_lowest_form_eV": {"r²SCAN": 0.08}}], "main_hops": [{"hop": 1, "between_forms": ["A", "A"], "atoms_that_move_A": [["Cu", 3.12]], "Cu_at_the_top": {"neighbours_A": {"Al": [2.37, 2.37, 2.37, 2.37]}, "next_atom_beyond_those_A": 3.28, "Voronoi_volume_A3": 17.9, "Bader_charge_e": -0.85}, "top_over_its_two_ends_eV": {"r²SCAN": [1.79, 1.79]}, "top_over_the_lowest_form_eV": {"r²SCAN": 1.79}}, {"hop": 2, "between_forms": ["one that isn't listed", "D"], "atoms_that_move_A": [["Ru", 2.99]], "Ru_at_the_top": {"neighbours_A": {"Al": [2.38, 2.38, 2.38, 2.38]}, "next_atom_beyond_those_A": 3.29, "Voronoi_volume_A3": 17.6, "Bader_charge_e": -1.58}, "top_over_the_lowest_form_eV": {"r²SCAN": 2.25}}, {"hop": 3, "between_forms": ["A", "D"], "atoms_that_move_A": [["Ru", 2.94]], "Ru_at_the_top": {"neighbours_A": {"Al": [2.37, 2.37, 2.39, 2.39]}, "next_atom_beyond_those_A": 3.24, "Voronoi_volume_A3": 17.7, "Bader_charge_e": -1.61}, "top_over_its_two_ends_eV": {"r²SCAN": [2.27, 2.19]}, "top_over_the_lowest_form_eV": {"r²SCAN": 2.27}}], "lowest_route_in_any_direction": {"hops_in_a_repeat": 7, "repeat_A": 2.98, "highest_hop": 3, "migration_barrier_eV": {"r²SCAN": 2.27, "PBEsol": 2.35, "RPBE": 2.11}}}], "at_the_boundary": [{"defect": "Cu in place of Ru, with one Ru vacancy", "searched": {"PET-MAD": {"starts": 76, "forms": 54, "paths": 241}, "r²SCAN": {"forms": 19, "paths": 10, "further_tops_looked_at": 7}}, "forms": [{"form": "A", "Cu": {"height_A": 1.3, "neighbours_A": {"Al": [2.56, 2.63, 2.63, 2.64, 2.66, 2.71, 2.71], "Ru": [2.9, 2.91, 2.92, 2.92, 2.92]}, "next_atom_beyond_those_A": 3.58, "Voronoi_volume_A3": 15.6, "from_the_nearest_Ru_site_A": 0.06, "Bader_charge_e": -0.6}, "emptiest_Ru_site_before_it_was_emptied": {"height_A": 1.26, "neighbours_A": {"Ru": [2.51, 2.94, 2.94, 2.97, 2.97, 3.0], "Al": [2.57, 2.61, 2.61, 2.61, 2.64, 2.64, 2.65]}, "next_atom_beyond_those_A": 3.66, "Voronoi_volume_A3": 13.6}, "nearest_atom_to_that_site_now_A": 2.45, "Cu_to_that_A": 2.56, "over_the_lowest_form_eV": {"r²SCAN": 0.0}}, {"form": "B", "Cu": {"height_A": 1.37, "neighbours_A": {"Al": [2.58, 2.59, 2.59, 2.65, 2.65, 2.67, 2.69], "Ru": [2.61, 2.85, 2.85, 2.86, 2.89]}, "next_atom_beyond_those_A": 3.76, "Voronoi_volume_A3": 14.1, "from_the_nearest_Ru_site_A": 0.13, "Bader_charge_e": -0.69}, "emptiest_Ru_site_before_it_was_emptied": {"height_A": 0.0, "neighbours_A": {"Al": [2.56, 2.6, 2.63, 2.63, 2.68, 2.68, 2.68, 2.68], "Ru": [2.94, 2.94, 2.94, 2.94, 3.07, 3.07]}, "next_atom_beyond_those_A": 4.13, "Voronoi_volume_A3": 14.0}, "nearest_atom_to_that_site_now_A": 2.54, "Cu_to_that_A": 3.02, "over_the_lowest_form_eV": {"r²SCAN": 0.13}}, {"form": "C", "Cu": {"height_A": 0.02, "neighbours_A": {"Al": [2.61, 2.61, 2.61, 2.67, 2.68, 2.69, 2.7, 2.74], "Ru": [2.89, 2.9, 2.92, 2.96, 3.0]}, "next_atom_beyond_those_A": 4.14, "Voronoi_volume_A3": 14.4, "from_the_nearest_Ru_site_A": 0.07, "Bader_charge_e": -0.77}, "emptiest_Ru_site_before_it_was_emptied": {"height_A": 1.26, "neighbours_A": {"Ru": [2.51, 2.94, 2.94, 2.97, 2.97, 3.0], "Al": [2.57, 2.61, 2.61, 2.61, 2.64, 2.64, 2.65]}, "next_atom_beyond_those_A": 3.66, "Voronoi_volume_A3": 13.6}, "nearest_atom_to_that_site_now_A": 2.41, "Cu_to_that_A": 3.0, "over_the_lowest_form_eV": {"r²SCAN": 0.3}}, {"form": "D", "Cu": {"height_A": 2.51, "neighbours_A": {"Al": [2.62, 2.64, 2.64, 2.64, 2.64, 2.65, 2.65, 2.67], "Ru": [2.86, 2.87, 2.91, 2.96, 2.96]}, "next_atom_beyond_those_A": 4.17, "Voronoi_volume_A3": 14.1, "from_the_nearest_Ru_site_A": 0.06, "Bader_charge_e": -0.77, "moment_muB": -0.0}, "emptiest_Ru_site_before_it_was_emptied": {"height_A": 0.0, "neighbours_A": {"Al": [2.56, 2.6, 2.63, 2.63, 2.68, 2.68, 2.68, 2.68], "Ru": [2.94, 2.94, 2.94, 2.94, 3.07, 3.07]}, "next_atom_beyond_those_A": 4.13, "Voronoi_volume_A3": 14.0}, "nearest_atom_to_that_site_now_A": 2.57, "Cu_to_that_A": 3.12, "over_the_lowest_form_eV": {"r²SCAN": 0.52}}, {"form": "E", "Cu": {"height_A": 0.07, "neighbours_A": {"Al": [2.6, 2.6, 2.63, 2.68, 2.69, 2.69, 2.79, 2.79], "Ru": [2.86, 2.86, 2.92, 2.92, 2.95]}, "next_atom_beyond_those_A": 4.08, "Voronoi_volume_A3": 14.4, "from_the_nearest_Ru_site_A": 0.07, "Bader_charge_e": -0.8}, "emptiest_Ru_site_before_it_was_emptied": {"height_A": 2.46, "neighbours_A": {"Al": [2.54, 2.54, 2.56, 2.58, 2.59, 2.6, 2.6, 2.62], "Ru": [2.97, 2.97, 2.99, 3.04, 3.04, 3.07]}, "next_atom_beyond_those_A": 4.13, "Voronoi_volume_A3": 13.3}, "nearest_atom_to_that_site_now_A": 2.51, "Cu_to_that_A": 3.14, "over_the_lowest_form_eV": {"r²SCAN": 0.74}}, {"form": "F", "Cu": {"height_A": 0.01, "neighbours_A": {"Al": [2.61, 2.62, 2.63, 2.65, 2.73, 2.73, 2.75, 2.75], "Ru": [2.9, 2.9, 2.94, 2.94, 3.03, 3.03]}, "next_atom_beyond_those_A": 4.12, "Voronoi_volume_A3": 14.3, "from_the_nearest_Ru_site_A": 0.01, "Bader_charge_e": -0.63}, "emptiest_Ru_site_before_it_was_emptied": {"height_A": 2.46, "neighbours_A": {"Al": [2.54, 2.54, 2.56, 2.58, 2.59, 2.6, 2.6, 2.62], "Ru": [2.97, 2.97, 2.99, 3.04, 3.04, 3.07]}, "next_atom_beyond_those_A": 4.13, "Voronoi_volume_A3": 13.3}, "nearest_atom_to_that_site_now_A": 2.48, "Cu_to_that_A": 4.12, "over_the_lowest_form_eV": {"r²SCAN": 0.78}}, {"form": "G", "Cu": {"height_A": 2.45, "neighbours_A": {"Al": [2.62, 2.62, 2.63, 2.64, 2.66, 2.66, 2.68, 2.69], "Ru": [2.88, 2.89, 2.93, 2.95, 2.99, 2.99]}, "next_atom_beyond_those_A": 4.17, "Voronoi_volume_A3": 13.9, "from_the_nearest_Ru_site_A": 0.05, "Bader_charge_e": -0.65, "moment_muB": 0.0}, "emptiest_Ru_site_before_it_was_emptied": {"height_A": 2.46, "neighbours_A": {"Al": [2.54, 2.54, 2.56, 2.58, 2.59, 2.6, 2.6, 2.62], "Ru": [2.97, 2.97, 2.99, 3.04, 3.04, 3.07]}, "next_atom_beyond_those_A": 4.13, "Voronoi_volume_A3": 13.3}, "nearest_atom_to_that_site_now_A": 2.45, "Cu_to_that_A": 4.91, "over_the_lowest_form_eV": {"r²SCAN": 0.96}}], "main_hops": [{"hop": 1, "between_forms": ["B", "C"], "atoms_that_move_A": [["Cu", 3.08]], "Cu_at_the_top": {"height_A": 0.68, "neighbours_A": {"Al": [2.32, 2.37, 2.46, 2.7], "Ru": [2.49]}, "next_atom_beyond_those_A": 3.2, "Voronoi_volume_A3": 17.6, "Bader_charge_e": -0.73}, "top_over_its_two_ends_eV": {"r²SCAN": [1.5, 1.32]}, "top_over_the_lowest_form_eV": {"r²SCAN": 1.63}}, {"hop": 2, "between_forms": ["C", "F"], "atoms_that_move_A": [["Ru", 2.97]], "Ru_at_the_top": {"height_A": 1.83, "neighbours_A": {"Al": [2.39, 2.4, 2.4, 2.42]}, "next_atom_beyond_those_A": 3.24, "Voronoi_volume_A3": 17.5, "Bader_charge_e": -1.58, "moment_muB": 0.01}, "top_over_its_two_ends_eV": {"r²SCAN": [2.06, 1.57]}, "top_over_the_lowest_form_eV": {"r²SCAN": 2.36}}, {"hop": 3, "between_forms": ["D", "E"], "atoms_that_move_A": [["Cu", 3.2]], "Cu_at_the_top": {"height_A": 1.22, "neighbours_A": {"Al": [2.33, 2.38, 2.38, 2.38]}, "next_atom_beyond_those_A": 3.16, "Voronoi_volume_A3": 18.1, "Bader_charge_e": -1.02, "moment_muB": 0.0}, "top_over_its_two_ends_eV": {"r²SCAN": [2.08, 1.86]}, "top_over_the_lowest_form_eV": {"r²SCAN": 2.6}}, {"hop": 4, "between_forms": ["D", "G"], "atoms_that_move_A": [["Ru", 3.07]], "Ru_at_the_top": {"height_A": 1.26, "neighbours_A": {"Al": [2.37, 2.4, 2.4, 2.41]}, "next_atom_beyond_those_A": 3.26, "Voronoi_volume_A3": 18.2, "Bader_charge_e": -1.75}, "top_over_its_two_ends_eV": {"r²SCAN": [2.66, 2.22]}, "top_over_the_lowest_form_eV": {"r²SCAN": 3.18}}], "lowest_route_along_[1-10]": {"hops_in_a_repeat": 6, "repeat_A": {"[1-10]": 4.22, "[11-1]": 0.0}, "highest_hop": 2, "migration_barrier_eV": {"r²SCAN": 2.36, "PBEsol": 2.4, "RPBE": 2.19}}, "lowest_route_along_[11-1]": {"hops_in_a_repeat": 12, "repeat_A": {"[1-10]": 0.0, "[11-1]": 5.17}, "highest_hop": 4, "migration_barrier_eV": {"r²SCAN": 3.18, "PBEsol": 3.27, "RPBE": 2.98}}}], "result": {"in the perfect crystal": {"migration_barrier_eV": {"r²SCAN": 2.27, "PBEsol": 2.35, "RPBE": 2.11}}, "along [1-10]": {"migration_barrier_eV": {"r²SCAN": 2.36, "PBEsol": 2.4, "RPBE": 2.19}}, "along [11-1]": {"migration_barrier_eV": {"r²SCAN": 3.18, "PBEsol": 3.27, "RPBE": 2.98}}, "segregation_energy_eV_negative_if_bound": {"r²SCAN": -0.29, "PBEsol": -0.35, "RPBE": -0.33}, "easiest_top_over_the_lowest_state_in_the_perfect_crystal_eV": {"r²SCAN": 2.06, "PBEsol": 2.05, "RPBE": 1.86}, "easiest_direction_less_the_perfect_crystal_eV": {"r²SCAN": 0.08, "PBEsol": 0.05, "RPBE": 0.08}, "agreement": "In r²SCAN and RPBE the migration barrier is higher along the boundary. In PBEsol the difference is within 0.05 eV of zero. They span 0.03 eV, or 38% of the largest.", "with_the_segregation_energy_counted": {"about": "That difference plus the segregation energy is the change in the activation energy of the flux that this defect carries, while it's dilute and in equilibrium with the perfect crystal. A strongly bound one soon fills its sites, and then gains less. Another defect may carry more.", "easiest_direction_less_the_perfect_crystal_eV": {"r²SCAN": -0.21, "PBEsol": -0.3, "RPBE": -0.25}, "agreement": "The methods agree on the sign. In r²SCAN, PBEsol and RPBE that flux has a lower activation energy along the boundary. They span 0.09 eV, or 30% of the largest."}, "log10_rates": {"about": "The common logarithm of (kT/h) exp(−E/kT), per second, with that migration barrier as E. The prefactor is assumed, and entropies and correlation are left out, so it may be off by a few powers of ten. It's for a defect that is already there.", "at_100_C": {"easiest direction": {"r²SCAN": -19.0, "PBEsol": -19.5, "RPBE": -16.7, "spread": 2.8}, "perfect crystal": {"r²SCAN": -17.8, "PBEsol": -18.8, "RPBE": -15.6, "spread": 3.2}}, "at_400_C": {"easiest direction": {"r²SCAN": -4.5, "PBEsol": -4.8, "RPBE": -3.2, "spread": 1.6}, "perfect crystal": {"r²SCAN": -3.8, "PBEsol": -4.4, "RPBE": -2.7, "spread": 1.7}}}}, "structures": {"of": "Cu in place of Ru, with one Ru vacancy, at the boundary, relaxed in r²SCAN", "cell_A": [[8.4373, 5.1668, 0.0], [-8.4373, 5.1668, 0.0], [0.0, 0.0, 27.0687]], "boundary_at_z_A": 13.53, "symbols": "Al Al Al Al Al Al Al Al Al Al Al Al Ru Ru Ru Ru Ru Ru Ru Ru Ru Ru Ru Ru Al Al Al Al Al Al Al Al Al Al Al Al Al Al Al Al Al Al Al Al Al Al Al Al Al Al Al Al Al Al Al Al Al Al Al Al Al Al Al Al Al Al Al Al Al Al Al Al Al Al Al Al Al Al Al Al Al Al Al Al Al Al Al Al Al Al Al Al Al Al Al Al Al Al Al Al Ru Ru Ru Ru Ru Ru Ru Ru Ru Ru Ru Ru Ru Ru Ru Ru Ru Ru Ru Ru Ru Ru Ru Ru Ru Ru Ru Ru Ru Ru Ru Ru Ru Ru Ru Ru Ru Ru Ru Ru Ru Ru Ru Ru Ru Ru Ru Ru Ru Ru Ru Ru Ru Ru Ru Ru Ru Ru Ru Ru Ru Ru Ru Ru Ru Ru Ru Ru Ru Ru Ru Ru Ru Ru Cu", "lowest_form_A": [[-3.16, 6.12, 0.0], [-1.06, 7.74, 1.36], [-1.06, 7.74, 25.71], [1.06, 0.95, 0.0], [3.16, 2.57, 1.36], [3.16, 2.57, 25.71], [1.06, 6.12, 0.0], [3.16, 7.74, 1.36], [3.16, 7.74, 25.71], [5.27, 6.12, 0.0], [7.38, 7.74, 1.36], [7.38, 7.74, 25.71], [-3.16, 8.68, 0.0], [-1.06, 10.3, 1.26], [-1.06, 10.3, 25.81], [1.06, 3.52, 0.0], [3.16, 5.14, 1.26], [3.16, 5.14, 25.81], [1.06, 8.68, 0.0], [3.16, 10.3, 1.26], [3.16, 10.3, 25.81], [5.27, 8.68, 0.0], [7.38, 10.3, 1.26], [7.38, 10.3, 25.81], [-3.16, 9.44, 2.52], [-1.06, 6.05, 3.75], [-3.16, 7.75, 4.92], [-1.06, 9.51, 6.17], [-3.16, 6.03, 7.37], [-1.05, 7.79, 8.62], [-3.16, 9.48, 9.79], [-1.01, 6.12, 10.99], [-3.16, 7.8, 12.19], [-1.05, 9.41, 13.53], [-3.16, 7.65, 14.88], [-1.05, 6.04, 16.03], [-3.16, 9.44, 17.28], [-1.05, 7.74, 18.45], [-3.16, 5.98, 19.71], [-1.06, 9.47, 20.9], [-3.16, 7.72, 22.15], [-1.06, 6.03, 23.32], [-3.16, 9.43, 24.55], [1.05, 4.27, 2.52], [3.16, 0.88, 3.75], [1.05, 2.58, 4.92], [3.16, 4.34, 6.17], [1.06, 0.87, 7.37], [3.16, 2.62, 8.62], [1.05, 4.33, 9.8], [3.12, 0.95, 10.99], [1.06, 2.63, 12.18], [3.16, 4.24, 13.53], [1.07, 2.56, 14.89], [3.16, 0.87, 16.03], [1.07, 4.28, 17.28], [3.16, 2.58, 18.45], [1.06, 0.83, 19.69], [3.16, 4.31, 20.9], [1.06, 2.56, 22.14], [3.16, 0.86, 23.32], [1.05, 4.26, 24.55], [1.05, 9.44, 2.52], [3.16, 6.05, 3.75], [1.05, 7.75, 4.92], [3.16, 9.51, 6.17], [1.05, 6.03, 7.37], [3.18, 7.8, 8.62], [1.06, 9.5, 9.8], [3.17, 6.1, 11.02], [1.05, 7.8, 12.18], [3.13, 9.4, 13.56], [1.04, 7.73, 14.89], [3.17, 6.03, 16.04], [1.04, 9.44, 17.28], [3.17, 7.75, 18.46], [1.05, 5.99, 19.7], [3.16, 9.48, 20.89], [1.05, 7.72, 22.15], [3.16, 6.03, 23.32], [1.06, 9.43, 24.55], [5.27, 9.44, 2.52], [7.38, 6.05, 3.75], [5.27, 7.74, 4.92], [7.38, 9.51, 6.17], [5.27, 6.03, 7.37], [7.37, 7.8, 8.62], [5.27, 9.48, 9.76], [7.38, 6.1, 11.02], [5.27, 7.75, 12.19], [7.41, 9.4, 13.56], [5.27, 7.69, 14.91], [7.38, 6.03, 16.04], [5.27, 9.43, 17.26], [7.38, 7.75, 18.46], [5.27, 5.99, 19.7], [7.38, 9.48, 20.89], [5.27, 7.72, 22.15], [7.38, 6.03, 23.32], [5.27, 9.43, 24.55], [-3.16, 6.85, 2.46], [-1.05, 8.63, 3.74], [-3.16, 10.34, 4.94], [-1.06, 6.92, 6.17], [-3.16, 8.62, 7.37], [-1.06, 5.2, 8.61], [-3.16, 6.9, 9.82], [-1.06, 8.68, 11.07], [-1.06, 6.81, 13.51], [-1.08, 8.61, 15.98], [-3.16, 6.85, 17.27], [-1.06, 5.16, 18.44], [-3.17, 8.58, 19.7], [-1.06, 6.89, 20.9], [-3.17, 10.31, 22.13], [-1.05, 8.61, 23.33], [-3.17, 6.84, 24.61], [1.05, 1.68, 2.46], [3.16, 3.46, 3.74], [1.05, 5.17, 4.93], [3.16, 1.76, 6.17], [1.05, 3.45, 7.37], [3.16, 0.04, 8.61], [1.03, 1.76, 9.8], [3.17, 3.51, 11.08], [1.04, 0.07, 12.28], [3.17, 1.64, 13.51], [1.05, 0.01, 14.81], [3.18, 3.44, 15.98], [1.05, 1.7, 17.27], [3.17, -0.01, 18.44], [1.05, 3.41, 19.7], [3.16, 1.72, 20.9], [1.05, 5.15, 22.13], [3.16, 3.44, 23.33], [1.05, 1.67, 24.61], [1.05, 6.85, 2.46], [3.16, 8.63, 3.74], [1.05, 10.34, 4.93], [3.16, 6.92, 6.17], [1.06, 8.62, 7.37], [3.16, 5.2, 8.61], [1.08, 6.93, 9.8], [3.2, 8.71, 11.11], [1.07, 5.23, 12.28], [3.17, 6.86, 13.54], [1.05, 5.17, 14.81], [3.15, 8.63, 15.99], [1.06, 6.86, 17.27], [3.16, 5.15, 18.46], [1.05, 8.58, 19.7], [3.16, 6.89, 20.9], [1.05, 10.31, 22.13], [3.16, 8.61, 23.33], [1.05, 6.84, 24.61], [5.27, 6.85, 2.46], [7.38, 8.63, 3.74], [5.27, 10.34, 4.93], [7.38, 6.92, 6.17], [5.27, 8.62, 7.35], [7.38, 5.2, 8.61], [5.27, 6.91, 9.8], [7.35, 8.71, 11.11], [5.27, 5.21, 12.28], [7.37, 6.86, 13.54], [5.27, 5.14, 14.8], [7.39, 8.63, 15.99], [5.27, 6.86, 17.27], [7.38, 5.15, 18.46], [5.27, 8.58, 19.7], [7.38, 6.89, 20.9], [5.27, 10.31, 22.14], [7.38, 8.61, 23.33], [5.27, 6.84, 24.61], [-3.16, 5.24, 12.23]], "top_of_the_easiest_route_A": [[-3.16, 6.12, 0.0], [-1.06, 7.74, 1.36], [-1.06, 7.74, 25.71], [1.06, 0.95, 0.0], [3.16, 2.57, 1.36], [3.16, 2.57, 25.71], [1.06, 6.12, 0.0], [3.16, 7.74, 1.36], [3.16, 7.74, 25.71], [5.27, 6.12, 0.0], [7.38, 7.74, 1.36], [7.38, 7.74, 25.71], [-3.16, 8.68, 0.0], [-1.06, 10.3, 1.26], [-1.06, 10.3, 25.81], [1.06, 3.52, 0.0], [3.16, 5.14, 1.26], [3.16, 5.14, 25.81], [1.06, 8.68, 0.0], [3.16, 10.3, 1.26], [3.16, 10.3, 25.81], [5.27, 8.68, 0.0], [7.38, 10.3, 1.26], [7.38, 10.3, 25.81], [-3.17, 9.43, 2.52], [-1.06, 6.03, 3.75], [-3.16, 7.72, 4.92], [-1.06, 9.48, 6.19], [-3.17, 5.99, 7.35], [-1.04, 7.77, 8.62], [-3.18, 9.41, 9.76], [-0.91, 6.22, 10.95], [-3.17, 7.38, 12.22], [-1.01, 9.49, 13.58], [-3.21, 7.84, 14.9], [-1.06, 6.06, 16.07], [-3.16, 9.5, 17.26], [-1.05, 7.78, 18.46], [-3.16, 6.05, 19.7], [-1.06, 9.5, 20.89], [-3.16, 7.75, 22.14], [-1.06, 6.05, 23.32], [-3.16, 9.44, 24.55], [1.05, 4.26, 2.52], [3.16, 0.87, 3.74], [1.05, 2.56, 4.94], [3.16, 4.3, 6.18], [1.02, 0.84, 7.33], [3.19, 2.6, 8.63], [1.06, 4.3, 9.82], [3.18, 0.84, 11.01], [0.91, 2.67, 12.12], [3.11, 4.24, 13.55], [1.05, 2.63, 14.9], [3.2, 0.93, 16.04], [1.06, 4.32, 17.31], [3.17, 2.62, 18.45], [1.06, 0.86, 19.7], [3.17, 4.34, 20.9], [1.06, 2.58, 22.15], [3.16, 0.88, 23.32], [1.06, 4.27, 24.55], [1.05, 9.43, 2.51], [3.16, 6.03, 3.74], [1.05, 7.72, 4.93], [3.15, 9.47, 6.15], [1.05, 5.99, 7.37], [3.18, 7.76, 8.58], [1.05, 9.44, 9.82], [3.15, 5.99, 11.05], [1.12, 7.82, 12.15], [3.26, 9.42, 13.49], [1.1, 7.82, 14.94], [3.19, 6.12, 16.09], [1.06, 9.49, 17.28], [3.17, 7.79, 18.45], [1.06, 6.03, 19.71], [3.17, 9.51, 20.9], [1.06, 7.75, 22.15], [3.16, 6.05, 23.32], [1.05, 9.44, 24.55], [5.27, 9.43, 2.52], [7.37, 6.03, 3.74], [5.26, 7.72, 4.89], [7.39, 9.48, 6.18], [5.28, 5.99, 7.39], [7.35, 7.76, 8.61], [5.15, 9.44, 9.6], [7.36, 6.09, 11.05], [5.15, 7.43, 12.3], [7.53, 9.44, 13.76], [5.28, 7.85, 14.91], [7.39, 6.07, 16.02], [5.28, 9.54, 17.2], [7.4, 7.77, 18.49], [5.28, 6.04, 19.7], [7.38, 9.5, 20.91], [5.28, 7.75, 22.14], [7.38, 6.05, 23.33], [5.27, 9.44, 24.55], [-3.16, 6.84, 2.46], [-1.06, 8.61, 3.74], [-3.17, 10.31, 4.94], [-1.05, 6.88, 6.18], [-3.16, 8.57, 7.37], [-1.07, 5.16, 8.65], [-3.13, 6.81, 9.83], [-1.09, 8.66, 11.16], [-3.11, 5.32, 14.62], [-1.05, 8.64, 15.98], [-3.15, 6.93, 17.25], [-1.06, 5.19, 18.48], [-3.16, 8.62, 19.69], [-1.05, 6.92, 20.9], [-3.16, 10.34, 22.14], [-1.05, 8.63, 23.33], [-3.16, 6.85, 24.61], [1.05, 1.67, 2.46], [3.16, 3.44, 3.74], [1.05, 5.15, 4.94], [3.16, 1.72, 6.17], [1.05, 3.41, 7.41], [3.11, 0.02, 8.58], [1.06, 1.7, 9.77], [3.15, 3.41, 11.11], [1.07, 0.08, 12.26], [3.08, 1.68, 13.54], [1.1, 0.06, 14.79], [3.15, 3.52, 16.01], [1.06, 1.74, 17.27], [3.18, 0.03, 18.46], [1.06, 3.45, 19.71], [3.16, 1.75, 20.9], [1.06, 5.17, 22.14], [3.16, 3.46, 23.33], [1.05, 1.68, 24.62], [1.05, 6.84, 2.46], [3.16, 8.61, 3.73], [1.04, 10.32, 4.92], [3.16, 6.88, 6.16], [1.06, 8.59, 7.37], [3.17, 5.16, 8.61], [1.11, 6.9, 9.78], [3.24, 8.62, 11.07], [1.0, 5.21, 12.28], [3.08, 6.82, 13.57], [1.09, 5.26, 14.89], [3.18, 8.7, 15.98], [1.05, 6.92, 17.29], [3.17, 5.2, 18.48], [1.06, 8.62, 19.71], [3.17, 6.92, 20.9], [1.06, 10.34, 22.14], [3.17, 8.63, 23.33], [1.05, 6.85, 24.62], [5.27, 6.84, 2.45], [7.38, 8.61, 3.74], [5.27, 10.31, 4.93], [7.36, 6.89, 6.16], [5.27, 8.57, 7.32], [7.39, 5.18, 8.64], [5.26, 6.89, 9.85], [6.32, 9.46, 11.7], [5.27, 4.97, 12.25], [7.37, 6.91, 13.54], [5.26, 5.25, 14.76], [7.4, 8.65, 16.06], [5.29, 6.92, 17.27], [7.39, 5.19, 18.45], [5.28, 8.63, 19.68], [7.39, 6.91, 20.91], [5.27, 10.34, 22.13], [7.38, 8.62, 23.33], [5.27, 6.85, 24.61], [-0.97, 6.84, 13.54]]}, "notes_on_the_results": {"doubts": ["For Cu in place of Ru, with one Ru vacancy, at the boundary: in this narrow cell it can travel through its periodic image, by a closed row of displaced atoms or by leaving a part of itself behind, which is no lone defect's route. Such forms, and the hops whose proposed paths do so, were set aside. "]}, "run_times": ["search for forms and paths on the learned potential PET-MAD, 2 runs (175 atoms): 322 to 1,329 s each on 16 vCPUs (Intel Xeon).", "r²SCAN relaxations of forms, paths and saddles in the DFT code, 15 runs (175 atoms): 10 to 88 s each on one H100.", "force constants on the learned potential PET-MAD, from which DFT's optimiser starts, 12 runs (175 atoms): 40 to 266 s each on 8 vCPUs (AMD EPYC, Intel Xeon).", "search for forms and paths on the learned potential PET-MAD, 16 runs (127 to 175 atoms): 3 to 210 s each on 8 vCPUs (AMD EPYC, Intel Xeon).", "r²SCAN single point, with a search for lower electronic states, in the DFT code, 21 runs (127 to 432 atoms): 33 to 190 s each on one H100.", "PBEsol stresses of the perfect crystal, for its lattice, in the DFT code (2 atoms): 5 s on 16 vCPUs (AMD EPYC).", "PBEsol single point, with a search for lower electronic states, in the DFT code, 8 runs (127 to 176 atoms): 19 to 24 s each on one H100.", "RPBE stresses of the perfect crystal, for its lattice, in the DFT code (2 atoms): 5 s on 16 vCPUs (AMD EPYC).", "RPBE single point, with a search for lower electronic states, in the DFT code, 7 runs (127 to 175 atoms): 19 to 35 s each on one H100.", "r²SCAN single point, with a search for lower electronic states, in the DFT code, 2 runs (128 to 176 atoms): 28 to 91 s each on one H200.", "RPBE single point, with a search for lower electronic states, in the DFT code, 2 runs (128 to 176 atoms): 17 to 20 s each on one H200.", "r²SCAN relaxations of forms, paths and saddles in the DFT code, 10 runs (127 atoms): 204 to 575 s each on 8 vCPUs (AMD EPYC, AMD EPYC 9755).", "PBEsol single point, with a search for lower electronic states, in the DFT code (128 atoms): 17 s on one H200.", "r²SCAN relaxation (127 atoms): 112 s on 8 vCPUs (AMD EPYC).", "r²SCAN relaxation (431 atoms): 20 s on one H100."]}